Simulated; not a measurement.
{"reaction": "Ti(N(CH3)2)4 + Si(NH2)4 → Ti(N(CH3)2)3(NH2) + Si(NH2)3(N(CH3)2)", "site": "Si(NH2)4 stands for an amino group. The surface is silicon nitride.", "what": "Exchange. It breaks Ti–N and Si–N, and makes Ti–N and Si–N.", "about": "In area-selective deposition, unwanted growth often starts at a few sites or flaws of the surface that should stay bare. This is one first reaction at such a site, of a precursor, a fragment of one, an inhibitor, a co-reactant or a by-product. The second reactant is a small molecule that stands for one site of a surface, and its other groups only cap the bonds that would go on into the solid. It's free in the gas, so it lacks the solid's stiffness, crowding and neighbouring sites, and a cap that bends round and binds can set a value or a trend. Each molecule is taken as a monomer, though some dimerise, as many of Al's do. The entropies and rates are those of two free molecules, so they don't give a chance of sticking to a surface. The reaction was listed by rule, so the same pair may react faster in another way, and its molecules may never have been made. A complex may be held by a cap, and needn't be the lowest. Formulas show which atoms were joined at the start, and no multiple bonds.", "method": {"program": "PySCF 2.15.1, in Gaussian basis sets with density fitting. Elements beyond Kr have scalar-relativistic core potentials, and lighter ones no relativity.", "search": "The learned potential OrbMol-v2 searched each molecule's shapes, conformers and spins. It sought the path from random guesses with the bonds half made, and by drawing the free molecules together, and followed each saddle down on both sides. Isomers of one complex are taken to interconvert freely.", "structures": "The lowest few forms of each molecule and the lowest path's saddles were relaxed in ωB97X-D3(BJ), in def2-TZVP with def2-SVP on C and H. So were that path's intermediates, and the reactants' complex and the deepest one where the potential binds them by over 34 kJ/mol, in one whole spin. That functional also gave the harmonic vibrations (by finite differences), the dipoles, the Mayer bond orders and the Hirshfeld charges, whose free atoms are spherical, spin-restricted Hartree–Fock ones.", "energies": "Single points on those structures in def2-TZVPD, with no counterpoise correction. ωB97M-V is the main method, and each molecule has the spin that is lowest in it. Open shells are unrestricted, and so is a singlet saddle, pair's complex or molecule with a partly filled d shell, where ωB97X-D3(BJ) finds that lower. Those states were tested for stability only in that functional, from which the others start. The d⁰ molecules of Cr, Ru and Os were tested too, unless a doubt says otherwise, but are taken as open shells only where all four functionals prefer that by 8 kJ/mol or more, since exact exchange favours it. Other singlet molecules are restricted and untested. r²SCAN has no exact exchange, and usually puts barriers too low. Spin–orbit coupling is left out, but for the levels of free O, OH and halogen atoms, which are from separate first-order PBE0 runs in our DFT code.", "thermal_terms": "Ideal gases at 1 bar, of rigid rotors with unscaled harmonic vibrations, each in one conformer. The entropy of modes under about 100 cm⁻¹ is damped by Grimme's formula. All the methods share these terms."}, "known_errors": ["Against measurements on small molecules, ωB97M-V missed three of our five marks. Its reaction enthalpies are off by 7 kJ/mol on average (8%) in 27 cases with no transition metal, which passed, and by 20 (24%) in 14 with one, which missed. Its 16 rates of abstraction are off threefold on average, which passed. Its 12 other rates are off twentyfold, and their changes between like cases by 106%, which missed. The worst are its only two of transition metals: Ti(NMe2)4 with NH3 is ten million times too slow, for no known reason, and Fe(CO)4 with H2, which changes spin, 20,000 times too fast. Its 20 activation energies are off by 7 kJ/mol (42%), which missed. In that order CCSD(T), which lacks that Ti case, is off by 6%, 16%, elevenfold, eightfold and 21%. Four more cases have no calculated rate. Nearly all the rates are of silanes and germanes, and none is of Mo, W, Ru, Rh or Ir, nor of an exchange between centres, a silylation, an addition to an oxo or a transfer of O.", "In 47 random cases with a rate, most of them small, a separate search from other random starts gave one over ten times higher in 1 (2%), by 300,000 times, and over ten times lower in 2.", "DFT refines only the potential's lowest saddle for a stage, unless that fails. ", "No site's model was checked against a measurement on a surface. So a small difference between two sites may be chance."], "molecules": {"Ti(N(CH3)2)4": {"spin": "singlet", "reacting_bonds": ["Ti–N 1.90 Å, order 0.96"], "dipole_D": 0.0, "symmetry_number": 2}, "Si(NH2)4": {"spin": "singlet", "reacting_bonds": ["Si–N 1.72 Å, order 1.18"], "charges_e": ["Si +0.46"], "dipole_D": 0.01, "symmetry_number": 4}, "Ti(N(CH3)2)3(NH2)": {"spin": "singlet", "reacting_bonds": ["Ti–N 1.93 Å, order 1.04"], "dipole_D": 0.42, "symmetry_number": 1}, "Si(NH2)3(N(CH3)2)": {"spin": "singlet", "reacting_bonds": ["Si–N 1.72 Å, order 1.11"], "charges_e": ["Si +0.47"], "dipole_D": 0.53, "symmetry_number": 1}}, "reaction_enthalpy_at_298_K_kJ_mol": {"ωB97M-V": 12.3, "PW6B95-D3(BJ)": 15.1, "PBE0-D3(BJ)": 15.1, "r²SCAN-D4": 16.4, "range": "4.1 kJ/mol, 28% of their mean size", "signs": "agree"}, "of_which_zero_point_kJ_mol": -1.5, "reaction_entropy_at_298_K_J_mol_K": 28.8, "ωB97M-V_reaction_free_energy_at_1_bar_kJ_mol": {"100 °C": 1.4, "200 °C": -1.8, "300 °C": -5.0, "400 °C": -8.3}, "paths": [{"whole_spin": "singlet", "tries": 272, "path": "The lowest found, which DFT didn't confirm whole, so it has no rate. A lower one may exist.", "stages": [{"no_saddle_in_DFT": "The potential has one between the reactants' complex and an intermediate with both the old and the new bonds. Its run crashed, or ran out of time or memory."}, {"saddle_between": "an intermediate with both the old and the new bonds and the products' complex, by descents on the potential, whose saddle is like this one", "imaginary_mode_cm-1": "120i", "enthalpy_over_the_free_reactants_at_298_K_kJ_mol": {"ωB97M-V": 31.3, "PW6B95-D3(BJ)": 34.3, "PBE0-D3(BJ)": 40.2, "r²SCAN-D4": 41.6, "range": "10.3 kJ/mol, 28% of their mean size", "signs": "agree"}, "of_which_zero_point_kJ_mol": 10.0, "entropy_at_298_K_J_mol_K": -217.9, "parting": ["Ti–N 2.42 Å, order 0.28", "Si–N 2.64 Å, order 0.13"], "forming": ["Ti–N 2.00 Å, order 0.93", "Si–N 1.80 Å, order 0.84"], "charge_on_the_first_reactants_atoms_e": 0.06, "structure_Å": "Ti 0.00 0.00 0.00; C 2.61 -0.25 -1.18; H 2.95 -0.73 -2.12; H 2.27 0.77 -1.44; H 3.49 -0.14 -0.52; N 1.55 -0.99 -0.54; C 1.94 -2.33 -0.17; H 1.13 -2.84 0.38; H 2.19 -2.95 -1.05; H 2.83 -2.32 0.49; C -0.18 -0.52 -3.06; H -0.64 -0.68 -4.05; H 0.75 -1.11 -2.99; H 0.07 0.55 -2.99; N -1.09 -0.90 -1.97; C -1.25 -2.36 -2.01; H -1.52 -2.71 -3.02; H -2.05 -2.67 -1.33; H -0.31 -2.85 -1.71; C 1.90 0.64 2.08; H 1.99 -0.44 1.92; H 1.55 0.80 3.12; H 2.91 1.08 2.00; N 0.98 1.23 1.13; C 0.86 2.65 1.36; H 0.42 2.87 2.36; H 0.24 3.13 0.60; H 1.86 3.14 1.34; C -1.42 -2.21 1.39; H -1.00 -2.74 0.53; H -1.06 -2.71 2.31; H -2.52 -2.33 1.34; N -1.04 -0.81 1.37; C -1.45 -0.13 2.58; H -2.56 -0.17 2.71; H -1.14 0.92 2.56; H -1.01 -0.60 3.48; N -1.01 1.53 -0.81; H -0.49 2.19 -1.37; H -1.54 2.08 -0.15; Si -2.67 -0.05 -2.10; N -2.63 1.35 -3.10; H -3.43 1.50 -3.69; H -2.24 2.21 -2.74; N -3.75 -1.00 -3.10; H -3.65 -1.00 -4.10; H -4.08 -1.89 -2.77; N -3.43 -0.22 -0.58; H -4.43 -0.15 -0.51; H -2.95 -0.02 0.28"}], "lowest_complexes_found": [{"what": "an intermediate with both the old and the new bonds", "enthalpy_over_the_free_reactants_at_298_K_kJ_mol": {"ωB97M-V": -13.5, "PW6B95-D3(BJ)": -26.5, "PBE0-D3(BJ)": -9.4, "r²SCAN-D4": -3.9, "range": "22.6 kJ/mol, 170% of their mean size", "signs": "agree"}, "entropy_at_298_K_J_mol_K": -241.3, "parting": ["Ti–N 2.23 Å, order 0.39", "Si–N 1.79 Å, order 0.98"], "forming": ["Ti–N 2.32 Å, order 0.38", "Si–N 1.99 Å, order 0.71"], "other_bonds_between_the_two": ["Ti–N 2.33 Å, order 0.38"], "charge_on_the_first_reactants_atoms_e": -0.04}, {"what": "the products' complex", "enthalpy_over_the_free_reactants_at_298_K_kJ_mol": {"ωB97M-V": -20.3, "PW6B95-D3(BJ)": -15.7, "PBE0-D3(BJ)": -18.8, "r²SCAN-D4": -15.9, "range": "4.6 kJ/mol, 26% of their mean size", "signs": "agree"}, "entropy_at_298_K_J_mol_K": -167.6, "parting": ["Ti–N 4.45 Å, order 0.00", "Si–N 3.72 Å, order 0.00"], "forming": ["Ti–N 1.92 Å, order 1.03", "Si–N 1.73 Å, order 1.03"], "charge_on_the_first_reactants_atoms_e": 0.08}]}], "doubts": ["Some of these results are doubtful; see the notes after them."], "notes_on_the_results": {"doubts": ["DFT didn't confirm the potential's lowest saddle for a stage of the singlet path, so the one given is from its next, which was up to 39 kJ/mol higher."]}, "run_times": ["search over shapes, conformers and spins, with the learned potential OrbMol-v2, 2 runs (31 to 37 atoms): 112 to 260 s each on 16 vCPUs (AMD EPYC, Intel Xeon).", "ωB97X-D3(BJ) relaxations and vibrations, and single points in four functionals, in PySCF, 2 runs (31 to 37 atoms): 3,062 to 5,897 s each on 16 vCPUs (AMD EPYC, Intel Xeon).", "search over shapes, conformers and spins, with the learned potential OrbMol-v2, 2 runs (13 to 19 atoms): 44 to 67 s each on 4 vCPUs (AMD EPYC).", "ωB97X-D3(BJ) relaxations and vibrations, and single points in four functionals, in PySCF, 2 runs (13 to 19 atoms): 249 to 591 s each on 8 vCPUs (AMD EPYC).", "search for a reaction's path, with the learned potential OrbMol-v2 (50 atoms): 3,532 s on 16 vCPUs (Intel Xeon).", "a saddle search in PySCF, with no result as it passed its time limit: 60,004 s on 32 vCPUs (AMD EPYC).", "a saddle search in PySCF, with no result as it passed its time limit: 60,004 s on 60 vCPUs (Intel Xeon).", "ωB97X-D3(BJ) saddle search and vibrations, and single points in four functionals, in PySCF (50 atoms): 31,648 s on 32 vCPUs (AMD EPYC).", "ωB97X-D3(BJ) relaxation of a complex, its vibrations, and single points in four functionals, in PySCF, 2 runs (50 atoms): 16,196 to 17,465 s each on 32 vCPUs (AMD EPYC).", "search for a reaction's path, with the learned potential OrbMol-v2 (50 atoms): 2,698 s on 32 vCPUs (Intel Xeon)."]}